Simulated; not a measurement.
{"formula": "Ba6Ga5", "space_group": "Immm", "property": "magnetic ground state among collinear orders", "method": {"name": "r²SCAN", "program": "dft", "known_error": "On metals with no moment on V to Ni or in an f shell in our tests, it told rightly whether a magnet has a net moment or is an antiferromagnet in 4 of 7, gave moments to 7 of 18 that have no magnetic order, and made weak magnets' moments several times too large. Its competing phases and elements may have used any of our builds. Put on one zero, their energies agreed within 0.13 meV per atom in nine of ten, but about one magnetic run in fifty ended in another state."}, "notes": ["The moments are spins alone, and a site's is that within a sphere whose radius is about 0.4 of its atom's shortest bond.", "A label such as Ga1 counts that element's sites, in the structure's order."], "caution": "Some of these results are doubtful; see the notes after them.", "values": {"magnetic_order": "ferrimagnetic", "kind_of_order_is_decided_in_this_method": true, "net_moment_μB_per_formula_unit": 1.07, "magnetisation_T": 0.03, "site_moments_μB": {"Ga1": 0.48, "Ga2": -0.42, "Ga3": 0.46}, "spin_polarisation_at_fermi_level_percent": -77, "list_of_orders": [{"order": "the ground state's order (spins opposed in all of the Ga2–Ga3 pairs at 3.92 Å)", "energy_meV_per_magnetic_atom": 0}, {"order": "another order (0.2 μB on only 1/5 of the Ga)", "energy_meV_per_magnetic_atom": 26}, {"order": "no moments", "energy_meV_per_magnetic_atom": 28}]}, "structure": {"cell": {"a": 5.748, "b": 8.249, "c": 17.285}, "sites": [["Ba", "4g", 0, 0.2435, 0], ["Ba", "8l", 0, 0.2504, 0.3355], ["Ga", "2b", 0, 0.5, 0.5], ["Ga", "4i", 0, 0, 0.1723], ["Ga", "4j", 0.5, 0, 0.3267]], "relaxed_in": "r²SCAN", "starting_structure": "a guess, made by putting other elements into a known structure and scaling its cell"}, "ground_state": {"method": "r²SCAN", "program": "dft", "energy_above_hull_meV_per_atom": 112}, "notes_on_the_results": {"notes": ["By their coarse meshes of k-points, the list's energies can be several meV off.", "The polarisation is averaged over about 0.1 eV, and is negative since it favours the minority spin.", "Spins are opposed in all of the Ga2–Ga3 pairs at 3.92 Å and in all at 4.12 Å. DFT often gives a metal weak moments that the real one lacks, so this one's may not be real.", "This is the lowest state found from 27 collinear starts. The list's distances and energies, per Ga, are from rougher runs with fewer k-points, on the structure relaxed from parallel spins. Some spins of a parallel start turned over by themselves, so there is no relaxed parallel state to compare with."]}}